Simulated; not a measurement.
{"series": "Selective deposition: SiH₃(NSi₂H₆) [trisilylamine] on a layer of each inhibitor on bare W(110)", "what_changes": "the inhibitor", "about": "These values are gathered from the members' own records, and the series may have further members that aren't given here. A pair of members is compared in the methods that have both. The methods disagree on it if two put it in opposite orders, each by more than any stated margin, and it's otherwise too close to tell if one is within that margin. Signs are counted likewise. A percentage is null where the mean size is within the margin. Agreement between methods doesn't show that they're right.", "quantities": [{"quantity": "the whole precursor's adsorption energy on the full layer, in eV", "methods_and_checks": ["Plane-wave PAW DFT on slabs in the DFT code. Learned potentials proposed the structures, r²SCAN+rVV10 converged them, and any other method is a single point on those. Energies have no zero-point terms. Each member has the fastest of its searched reactions, by transition-state theory at 250 °C and 10 Pa, so the sort can change along the series. A product can fall back until its by-product leaves, or until a further step uses it up, which is assumed to take a second. An H atom that splits off an arriving molecule on a metal is assumed not to return. The layer is one packing in a small periodic cell, on an ideal slab, and a missing molecule repeats in every cell. A real layer has a range of gaps, and boundaries and dirt, and can spread aside to make room. A co-reactant can also change it, as by hydrolysing a silane's remaining ligands. So these numbers don't say whether a real film grows. No barrier in a layer has been checked against a measurement. Forty cases on layers were searched again, from another seed and with twice the effort. In r²SCAN+rVV10, 76 bound states moved by 0.06 eV on average (5% of the binding), and three were lower by 0.2 to 0.9 eV. 126 reactions' tops moved by 0.15 eV (13% of their mean distance from the gas's level): 12 were lower by 0.2 to 1.3 eV, and 14 higher by 0.2 to 1.0. So the fastest rate at 250 °C moved over a hundredfold on 17 of 75 faces. Both searches share their potentials and their rules for sites, and can miss the same path. These are calculated steps on ideal slabs, and no forecast of whether or where a film grows, even where the methods agree. A rule that we built on such steps called 22 of 50 published cases of selective deposition rightly (44%), where always saying “no selectivity” gets 25."], "members": [{"member": "BuSH [butanethiol]", "r²SCAN+rVV10": -0.29, "rev-vdW-DF2": -0.29, "optB88-vdW": -0.44}, {"member": "SiMe₃(NMe₂) [(dimethylamino)trimethylsilane]", "r²SCAN+rVV10": -2.94, "rev-vdW-DF2": -2.44, "optB88-vdW": -2.39}]}, {"quantity": "the whole precursor's adsorption energy on the layer with one molecule missing, in eV", "methods_and_checks": ["Plane-wave PAW DFT on slabs in the DFT code. Learned potentials proposed the structures, r²SCAN+rVV10 converged them, and any other method is a single point on those. Energies have no zero-point terms. Each member has the fastest of its searched reactions, by transition-state theory at 250 °C and 10 Pa, so the sort can change along the series. A product can fall back until its by-product leaves, or until a further step uses it up, which is assumed to take a second. An H atom that splits off an arriving molecule on a metal is assumed not to return. The layer is one packing in a small periodic cell, on an ideal slab, and a missing molecule repeats in every cell. A real layer has a range of gaps, and boundaries and dirt, and can spread aside to make room. A co-reactant can also change it, as by hydrolysing a silane's remaining ligands. So these numbers don't say whether a real film grows. No barrier in a layer has been checked against a measurement. Forty cases on layers were searched again, from another seed and with twice the effort. In r²SCAN+rVV10, 76 bound states moved by 0.06 eV on average (5% of the binding), and three were lower by 0.2 to 0.9 eV. 126 reactions' tops moved by 0.15 eV (13% of their mean distance from the gas's level): 12 were lower by 0.2 to 1.3 eV, and 14 higher by 0.2 to 1.0. So the fastest rate at 250 °C moved over a hundredfold on 17 of 75 faces. Both searches share their potentials and their rules for sites, and can miss the same path. These are calculated steps on ideal slabs, and no forecast of whether or where a film grows, even where the methods agree. A rule that we built on such steps called 22 of 50 published cases of selective deposition rightly (44%), where always saying “no selectivity” gets 25."], "members": [{"member": "BuSH [butanethiol]", "r²SCAN+rVV10": -0.4, "rev-vdW-DF2": -0.39, "optB88-vdW": -0.58}, {"member": "SiMe₃(NMe₂) [(dimethylamino)trimethylsilane]", "r²SCAN+rVV10": -6.86, "rev-vdW-DF2": -6.01, "optB88-vdW": -5.45}]}, {"quantity": "the energy of the fastest reaction's top on the full layer, from the reactants, in eV", "methods_and_checks": ["Plane-wave PAW DFT on slabs in the DFT code. Learned potentials proposed the structures, r²SCAN+rVV10 converged them, and any other method is a single point on those. Energies have no zero-point terms. Each member has the fastest of its searched reactions, by transition-state theory at 250 °C and 10 Pa, so the sort can change along the series. A product can fall back until its by-product leaves, or until a further step uses it up, which is assumed to take a second. An H atom that splits off an arriving molecule on a metal is assumed not to return. The layer is one packing in a small periodic cell, on an ideal slab, and a missing molecule repeats in every cell. A real layer has a range of gaps, and boundaries and dirt, and can spread aside to make room. A co-reactant can also change it, as by hydrolysing a silane's remaining ligands. So these numbers don't say whether a real film grows. No barrier in a layer has been checked against a measurement. Forty cases on layers were searched again, from another seed and with twice the effort. In r²SCAN+rVV10, 76 bound states moved by 0.06 eV on average (5% of the binding), and three were lower by 0.2 to 0.9 eV. 126 reactions' tops moved by 0.15 eV (13% of their mean distance from the gas's level): 12 were lower by 0.2 to 1.3 eV, and 14 higher by 0.2 to 1.0. So the fastest rate at 250 °C moved over a hundredfold on 17 of 75 faces. Both searches share their potentials and their rules for sites, and can miss the same path. These are calculated steps on ideal slabs, and no forecast of whether or where a film grows, even where the methods agree. A rule that we built on such steps called 22 of 50 published cases of selective deposition rightly (44%), where always saying “no selectivity” gets 25."], "members": [{"member": "SiMe₃(NMe₂) [(dimethylamino)trimethylsilane]", "note": "SiH₃(NSi₂H₆) → SiH₂(NSi₂H₆)* + H*. Somewhere on its path inhibitors have moved across the face, with no barrier calculated for that.", "r²SCAN+rVV10": -2.92, "rev-vdW-DF2": -2.43, "optB88-vdW": -2.38}]}]}